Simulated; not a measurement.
{"formula": "Sr2PdTiO6", "space_group": "P2_1/c", "property": "orbital make-up of the electronic states", "method": {"name": "r²SCAN, with Löwdin's projections of the states", "program": "our DFT code", "known_error": "In our tests on 61 crystals, our DFT code and VASP agreed within 0.05 eV on a centre and 1 point on a share nine times in ten, but another choice of orbitals often changes a share by 10 to 60% of itself, and typically moves a centre by 0.1 eV, or by 0.3 for an early metal's d and 0.7 for a metal's p."}, "notes": ["Our DFT code projects the states on free atoms' orbitals, made orthogonal by Löwdin's method, and our own script averages over energy, so counts and shares are approximate.", "A shell's centre is the mean energy of the middle 80% of its filled states, over all its element's atoms, and its marks are the means around their 10% and 90% points. Its count includes its share of the bonds, so a formally empty shell has one too.", "What a shell has below the lowest energy that is counted, as in the 2s bands of N, O and F, is left out, so its count can be short.", "Energies are from the valence-band top, and states are counted down to −12 eV. A shell may have gaps between its marks, so its centre is a mean and needn't be a level. Weight in a distant band can pull a mark far out, and the centre too.", "The shares of the highest filled and the lowest empty state are means over any states that are degenerate with them. Those within 0.3 eV can differ, since a flatter band nearby can outweigh that state.", "The rest of the states lies in shells that aren't named, such as most elements' outer s, or in no orbital, as between the atoms. Most metals' empty p shells aren't projected on, so their neighbours' counts and shares take in part of that weight.", "The empty d shell of Sr is projected on for the shares, and not for the counts.", "The d shell of Sr is wide enough to take in part of the neighbours' states, so its weight in the filled states can be too high.", "The remaining notes are on the crystal's structure and ground state.", "In our tests on compounds of Rh, Ir, Pd, Pt or Au with oxygen or a halogen, the gap in r²SCAN was typically 30 to 50% narrower than HSE06's, which may itself be too wide."], "values": {"filled_shells": {"Pd 4d": {"electrons_per_atom": 7.8, "centre_eV": -4.06, "lower_mark_eV": -5.9, "upper_mark_eV": -0.4}, "Ti 3d": {"electrons_per_atom": 2.0, "centre_eV": -3.46, "lower_mark_eV": -5.6, "upper_mark_eV": -1.8}, "O 2p": {"electrons_per_atom": 5.0, "centre_eV": -2.45, "lower_mark_eV": -5.2, "upper_mark_eV": -0.5}}, "shares_within_0.3_eV_of_the_valence_band_top_percent": {"O 2p": 67, "Pd 4d": 28, "Sr 4d": 3, "the rest": 2}, "shares_within_0.3_eV_of_the_conduction_band_bottom_percent": {"Pd 4d": 40, "O 2p": 25, "Ti 3d": 23, "the rest": 11}, "shares_of_the_highest_filled_state_percent": {"O 2p": 64, "Pd 4d": 30, "Sr 4d": 3, "Ti 3d": 1, "the rest": 2}, "shares_of_the_lowest_empty_state_percent": {"Pd 4d": 41, "Ti 3d": 27, "O 2p": 20, "Sr 4d": 1, "the rest": 11}}, "structure": {"cell": {"a": 5.558, "b": 5.52, "c": 9.586, "beta": 125.44}, "sites": [["Sr", "4e", 0.248, 0.0088, 0.7497], ["Pd", "2a", 0, 0, 0], ["Ti", "2d", 0.5, 0, 0.5], ["O", "4e", 0.2159, 0.2329, 0.4773], ["O", "4e", 0.2442, 0.7381, 0.477], ["O", "4e", 0.2969, 0.0015, 0.2529]], "relaxed_in": "r²SCAN", "starting_structure": "a guess, made by putting other elements into another crystal's structure, and relaxing or resizing it with learned potentials"}, "ground_state": {"method": "r²SCAN", "program": "our DFT code", "energy_above_hull_meV_per_atom": 4, "magnetic_order": "none"}, "run_times": {"this_property": ["Our DFT code, r²SCAN single point with density of states, 2 runs (20 atoms, 100 k-points, 700-point k-mesh for the density of states): 42 to 48 s each on 16 vCPUs (AMD EPYC).", "Of these, the runs added for the analysis of the shells (methods run: r²SCAN) used 11 vCPU-minutes.", "Of these, the runs added for the analysis of the band edges (methods run: r²SCAN) used 13 vCPU-minutes.", "A calculation may also rest on runs that weren't added for it."]}}